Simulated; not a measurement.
{"material": "C2/m Ni₃Sn₄(001) on P-4m2 AlGaAs₂(001) [zincblende (100)]", "family": "metals on semiconductors and insulators", "design": {"substrate": "AlGaAs2", "film": "Ni3Sn4", "fit": 1}, "method": "One abrupt interface between two stoichiometric slabs in vacuum, at 0 K, with the film strained to the substrate. Indices are on the axes of each space group's standard setting. Each crystal was relaxed beforehand in r²SCAN+rVV10 in VASP. The learned potential PET-MAD ranked its faces and endings, and with D3 chose the arrangement, and but for magnetic metals and some other magnets set the film's thinning and inner displacements and each slab's far face, which DFT holds as they are. r²SCAN+rVV10 in our DFT code (PAW, 480 eV, dipole correction) relaxed up to 6 Å on each side of the interface, and the same atoms of each slab alone, for up to three pairs of endings. The values are those of the pair with the highest work of separation less the cost of its two cuts, which is the potential's less what the bare slabs gain in DFT. Band edges are those of the unstrained bulk crystals in HSE06, plus any spin–orbit shift from r²SCAN in VASP, lined up by the atoms' potentials in each slab's middle, and followed to the interface along any field there.", "check_against_measurements": {"summary": "The barriers were compared with published measurements on 249 pairs, whatever face was measured and with a pair's two barriers related by its measured gap, and were 0.45 eV off for electrons and 0.53 for holes (root mean square), with the largest misses on wide gaps. Their differences between two substrates under one metal beat predicting none, though for electrons only narrowly without the gaps of over 5 eV, but those between two metals on one substrate didn't: they were 0.44 eV off against 0.38, though 70% of those measured at 0.2 eV or more had the right sign. The works were compared with those of 62 pairs, mostly from liquid drops on ceramics or glass and then raised by 28% (the median by which the solid metals' calculated surface energies exceed their liquids' measured surface tensions), and were 0.76 J/m² too high on average, most of all on nitrides, SiC and diamond, and their differences were worse than predicting none (1.04 against 0.54 J/m²). The dipole is unchecked. Where two metals' barriers were calculated to differ by 0.65 eV or more, the measured difference was typically a third of that, so a ranking of metals is the calculation's, and may not hold in real contacts. The 25 electron barriers that were calculated at 0.6 eV or less, with 1.5 eV or more for holes, were 0.5 eV too low on average. About a fifth of the library was added after this comparison: most of its magnets, ordered alloys and semimetals, every crystal of over 24 atoms, and those with Pr, Nd or a noble gas. Eleven electron barriers with those metals, seven of them Cr's, were then 0.77 eV off, or 0.43 without Cr on BN, which was 2.2 eV too low. Three more were stopped unfinished.", "properties": {"electron barrier": {"bar": "missed, with an error in a change of substrate of 0.63 eV, against a bar of 0.40 and 1.31 for predicting no change", "least_change_taken_as_resolved": "0.65 eV"}, "hole barrier": {"bar": "missed, with an error in a change of substrate of 0.80 eV, against a bar of 0.40 and 1.71 for predicting no change", "least_change_taken_as_resolved": "0.8 eV"}}, "failed": {"a barrier's change between two metals on one substrate": "an error of 0.44 eV, against a bar of 0.40 and 0.38 for predicting no change", "work of separation": "an error in a change of 1.04 J/m², against a bar of 0.45 and 0.54 for predicting no change"}}, "warnings": ["Under this face, AlGaAs₂'s ordered cell has planes with unlike shares of Ga and Al, where a random alloy's are alike. So its bare levels and the values belong to this ordering and ending, and needn't be the alloy's.", "AlGaAs₂ is a small ordered cell, which stands for a crystal whose mixed atoms are usually disordered. Its gap and band edges may differ from a random one's by a few tenths of an eV.", "Nothing tests how far the two crystals would react in time, or whether this interface could be grown. Other faces, endings or oxygen contents can give very different values."], "caution": "Some of these results are doubtful; see the notes after them.", "substrate": {"formula": "AlGaAs2", "space_group": "P-4m2", "lattice_lengths_A": [3.996, 3.996, 5.672], "face": "(001)", "cells_in_the_ending": 2, "outer_planes_before_relaxing": "Ga, As₂ at 1.4 Å, Al₂ at 2.8 Å", "on_the_relaxed_bare_face": "each element's outermost atom lies at a depth of 0.0 Å for Ga, 0.1 Å for As and 1.6 Å for Al", "hse06_gap_eV": 1.75, "r2scan_rvv10_gap_without_spin_orbit_coupling_eV": 1.46, "spin_orbit_coupling_included": true, "bare_ionisation_energy_eV": 5.21, "bare_electron_affinity_eV": 3.46}, "film": {"formula": "Ni3Sn4", "space_group": "C2/m", "lattice_lengths_A": [12.135, 4.041, 5.201], "face": "(001)", "cells_in_the_ending": 1, "outer_planes_before_relaxing": "NiSn, Sn at 0.7 Å, Ni at 1.7 Å, Sn at 2.6 Å", "on_the_relaxed_bare_face": "each element's outermost atom lies at a depth of 0.0 Å for Sn and 0.1 Å for Ni", "note": "The lattice lengths are the unstrained crystal's, and the bare levels the strained film's.", "bare_work_function_eV": 4.43}, "fit": "4 cells of Ni₃Sn₄(001) on 6 of AlGaAs₂(001), with [010] along [010], in 95.8 Å² and 180 atoms; the film is strained by −1.1% and −1.2% in the plane and +1.2% along its normal", "values": {"electron_barrier_eV": 1.12, "hole_barrier_eV": 0.63, "work_of_separation_J_per_m2": 1.17, "shortest_distance_across_A": 2.32, "interface_dipole_eV": -0.15}, "standard_errors": {}, "definitions": {"electron_barrier_eV": "The substrate's conduction edge less the Fermi level.", "hole_barrier_eV": "The Fermi level less the substrate's valence edge.", "work_of_separation_J_per_m2": "The energy to part the interface into two relaxed slabs, with the film still strained.", "shortest_distance_across_A": "The shortest distance between an atom of the substrate and one of the film.", "interface_dipole_eV": "How far joining raises the film's levels against the substrate's, from where a common vacuum level puts them."}, "search": ["the learned potential PET-MAD, with D3's dispersion, relaxed 32 placings, and has a work of separation of 1.21 J/m² for this one", "AlGaAs₂(001) is made neutral by a partly filled outer plane, and ends, before relaxing and in 2 cells of its face, in Ga, As₂ at 1.4 Å, Al₂ at 2.8 Å", "Ni₃Sn₄ ends, before relaxing and in one cell of its face, in NiSn, Sn at 0.7 Å, Ni at 1.7 Å, Sn at 2.6 Å", "AlGaAs₂'s indices are on its ordered cell's axes, and its (001) is the (100) face of its parent zincblende"], "other_endings": [], "bonding": "shortest distance across 2.32 Å (Ni–Ga, the film's atom first); contacts within 1.17 times their covalent radii and 0.7 Å of both atoms' shortest: Ni–Ga 3.1 per nm² at 2.32–2.47 Å, Ni–As 2.1 per nm² at 2.45–2.49 Å, Sn–As 3.1 per nm² at 2.70–2.99 Å, Sn–Ga 6.3 per nm² at 2.79–3.03 Å", "structure": {"cell_A": [[0.0, 7.992, 0.0], [-11.988, -3.996, 0.0], [0.0, 0.0, 50.4]], "symbols": "Ga As As Al Al As As Ga Ga As As Al Al As As Ga Ga As As Al Al As As Ga Ga As As Al Al As As Ga Ga As As Al Al As As Ga Ga As As Al Al As As Ga Ga As As Al Al As As Ga Ga As As Al Al As As Ga Ga As As Al Al As As Ga Ga As As Al Al As As Ga Ga As As Al Al As As Ga Ga As As Al Al As As Ga Ni Sn Sn Ni Sn Sn Ni Ni Sn Sn Ni Sn Sn Ni Ni Sn Sn Ni Sn Sn Ni Ni Sn Sn Ni Sn Sn Ni Ni Sn Sn Ni Sn Sn Ni Ni Sn Sn Ni Sn Sn Ni Ni Sn Sn Ni Sn Sn Ni Ni Sn Sn Ni Sn Sn Ni Ni Sn Sn Ni Sn Sn Ni Ni Sn Sn Ni Sn Sn Ni Ni Sn Sn Ni Sn Sn Ni Ni Sn Sn Ni Sn Sn Ni", "substrate_atoms": 96, "positions_from_the_learned_potential_A": [[-7.99, -0.0, 7.29], [-7.99, -2.28, 7.34], [-7.99, 2.28, 7.34], [-9.99, -2.0, 8.83], [-9.99, 1.99, 8.84], [-5.99, 3.99, 10.27], [-10.0, 3.99, 10.27], [-7.99, 0.0, 11.68], [-7.99, 4.0, 11.68], [-7.99, -2.0, 13.11], [-7.99, 2.0, 13.11], [-9.99, -2.0, 14.52], [-9.99, 2.0, 14.52], [-5.99, 4.0, 15.94], [-9.99, 4.0, 15.94], [-7.99, 0.0, 17.36], [-7.99, 4.0, 17.36], [-7.99, -2.0, 18.78], [-7.99, 2.0, 18.78], [-9.99, -2.0, 20.19], [-9.99, 2.0, 20.19], [-5.99, 4.0, 21.61], [-9.99, 4.0, 21.61], [-7.99, 0.01, 23.03], [-8.0, 4.01, 23.03], [-7.99, -1.99, 24.46], [-7.99, 2.01, 24.46], [-10.04, -1.99, 25.83], [-10.0, 2.04, 25.83], [-5.65, 4.03, 27.26], [-10.15, 4.01, 27.25], [-7.83, 4.76, 27.95], [-0.0, 7.99, 7.29], [-11.99, 1.71, 7.34], [-0.0, 2.28, 7.34], [-2.0, 5.99, 8.83], [-2.0, 1.99, 8.84], [-9.98, -0.0, 10.27], [-2.0, 3.99, 10.27], [0.0, 0.0, 11.68], [0.0, 4.0, 11.68], [0.0, 5.99, 13.11], [0.0, 2.0, 13.11], [-2.0, 5.99, 14.52], [-2.0, 2.0, 14.52], [-9.99, 0.0, 15.94], [-2.0, 4.0, 15.94], [0.0, 0.0, 17.36], [0.0, 4.0, 17.36], [0.0, 5.99, 18.78], [0.0, 2.0, 18.78], [-2.0, 5.99, 20.19], [-2.0, 2.0, 20.19], [-9.99, 0.0, 21.61], [-2.0, 4.0, 21.61], [-0.01, 7.98, 23.03], [-0.0, 3.99, 23.01], [-0.02, 5.96, 24.45], [-0.03, 2.01, 24.43], [-2.0, 5.98, 25.91], [-2.0, 1.94, 25.91], [-10.03, 0.02, 27.26], [-2.45, 3.95, 27.28], [-0.23, 3.95, 28.19], [-4.0, 4.0, 7.29], [-4.0, 1.71, 7.34], [-4.0, 6.28, 7.34], [-6.0, 2.0, 8.83], [-5.99, 5.99, 8.84], [-1.99, -0.0, 10.27], [-6.0, -0.0, 10.27], [-4.0, 4.0, 11.68], [-4.0, 0.0, 11.68], [-4.0, 2.0, 13.11], [-4.0, 5.99, 13.11], [-5.99, 2.0, 14.52], [-5.99, 5.99, 14.52], [-2.0, 0.0, 15.94], [-5.99, 0.0, 15.94], [-4.0, 4.0, 17.36], [-4.0, 0.0, 17.36], [-4.0, 2.0, 18.78], [-4.0, 5.99, 18.78], [-5.99, 2.0, 20.19], [-5.99, 5.99, 20.19], [-2.0, 0.0, 21.61], [-5.99, 0.0, 21.61], [-3.98, 3.99, 23.05], [-3.99, 0.01, 23.01], [-3.98, 1.97, 24.45], [-3.95, 6.03, 24.42], [-5.99, 2.06, 25.86], [-5.94, 6.0, 25.83], [-1.53, -0.04, 27.35], [-6.14, 0.02, 27.26], [-3.89, -0.07, 28.0], [-9.61, 1.91, 42.99], [-8.0, 3.91, 43.11], [-5.2, 1.92, 42.62], [-7.48, 1.91, 41.55], [-9.83, 1.92, 40.53], [-7.05, 3.91, 40.0], [-5.37, 1.92, 39.83], [-5.0, 3.92, 38.18], [-9.29, 3.91, 38.07], [-6.53, 1.91, 37.43], [-8.84, 1.9, 36.48], [-5.15, 3.88, 35.52], [-8.39, 3.88, 34.89], [-6.68, 1.88, 34.77], [-6.29, 3.87, 33.16], [-4.61, 1.88, 32.95], [-7.84, 1.85, 32.46], [-10.19, 1.85, 31.4], [-6.43, 3.82, 30.4], [-9.79, 3.85, 29.91], [-8.03, 1.92, 30.02], [-9.61, -2.08, 42.99], [-8.0, -0.08, 43.11], [-5.2, 5.91, 42.62], [-7.48, -2.08, 41.55], [-9.83, -2.08, 40.53], [-7.05, -0.08, 40.0], [-5.37, 5.91, 39.83], [-5.0, -0.08, 38.18], [-9.29, -0.08, 38.07], [-6.53, -2.08, 37.43], [-8.84, -2.1, 36.48], [-5.15, -0.11, 35.52], [-8.39, -0.12, 34.89], [-6.68, -2.12, 34.77], [-6.28, -0.11, 33.15], [-4.62, 5.89, 32.95], [-7.83, -2.11, 32.48], [-10.2, -2.12, 31.42], [-6.48, -0.16, 30.17], [-9.49, -0.15, 29.9], [-8.06, -2.24, 30.03], [-3.62, 3.91, 42.99], [-2.01, 5.91, 43.11], [-11.2, -0.08, 42.62], [-1.48, 3.91, 41.55], [-3.83, 3.91, 40.53], [-1.06, 5.91, 40.0], [-11.37, -0.08, 39.83], [-11.0, 1.92, 38.18], [-3.29, 5.91, 38.07], [-0.54, 3.91, 37.43], [-2.84, 3.89, 36.48], [-11.15, 1.88, 35.52], [-2.4, 5.88, 34.89], [-0.69, 3.88, 34.77], [-0.35, 5.89, 33.09], [-10.66, -0.12, 32.98], [-1.82, 3.89, 32.32], [-4.16, 3.9, 31.4], [-0.48, 5.96, 30.36], [-3.73, 5.81, 29.8], [-1.98, 3.9, 29.71], [-3.62, -0.09, 42.99], [-2.01, 1.91, 43.11], [-11.2, 3.91, 42.62], [-1.48, -0.08, 41.55], [-3.83, -0.08, 40.53], [-1.06, 1.91, 40.0], [-11.37, 3.91, 39.83], [-11.0, -2.08, 38.18], [-3.29, 1.92, 38.07], [-0.54, -0.08, 37.43], [-2.84, -0.1, 36.48], [-11.15, -2.11, 35.52], [-2.4, 1.88, 34.89], [-0.69, -0.12, 34.77], [-0.35, 1.88, 33.09], [-10.64, 3.87, 33.01], [-1.89, -0.11, 32.32], [-4.22, -0.11, 31.35], [-0.47, 1.84, 30.34], [-3.72, 1.99, 29.83], [-2.1, -0.09, 29.71]], "relaxed_positions_A": [[-7.99, -0.0, 7.29], [-7.99, -2.28, 7.34], [-7.99, 2.28, 7.34], [-9.99, -2.0, 8.83], [-9.99, 1.99, 8.84], [-5.99, 3.99, 10.27], [-10.0, 3.99, 10.27], [-7.99, 0.0, 11.68], [-7.99, 4.0, 11.68], [-7.99, -2.0, 13.11], [-7.99, 2.0, 13.11], [-9.99, -2.0, 14.52], [-9.99, 2.0, 14.52], [-5.99, 4.0, 15.94], [-9.99, 4.0, 15.94], [-7.99, 0.0, 17.36], [-7.99, 4.0, 17.36], [-7.99, -2.0, 18.78], [-7.99, 2.0, 18.78], [-9.99, -2.0, 20.19], [-9.99, 2.0, 20.19], [-5.99, 4.0, 21.61], [-9.99, 4.0, 21.61], [-8.0, 0.0, 23.03], [-8.0, 4.0, 23.03], [-8.0, -1.99, 24.46], [-8.0, 2.0, 24.45], [-10.05, -1.99, 25.85], [-10.0, 2.02, 25.85], [-5.66, 4.03, 27.23], [-10.1, 4.01, 27.26], [-7.81, 4.71, 28.01], [-0.0, 7.99, 7.29], [-11.99, 1.71, 7.34], [-0.0, 2.28, 7.34], [-2.0, 5.99, 8.83], [-2.0, 1.99, 8.84], [-9.98, -0.0, 10.27], [-2.0, 3.99, 10.27], [0.0, 0.0, 11.68], [0.0, 4.0, 11.68], [0.0, 5.99, 13.11], [0.0, 2.0, 13.11], [-2.0, 5.99, 14.52], [-2.0, 2.0, 14.52], [-9.99, 0.0, 15.94], [-2.0, 4.0, 15.94], [0.0, 0.0, 17.36], [0.0, 4.0, 17.36], [0.0, 5.99, 18.78], [0.0, 2.0, 18.78], [-2.0, 5.99, 20.19], [-2.0, 2.0, 20.19], [-9.99, 0.0, 21.61], [-2.0, 4.0, 21.61], [-0.01, 7.98, 23.04], [-0.0, 3.99, 23.01], [-0.02, 5.97, 24.46], [-0.05, 2.01, 24.44], [-2.0, 5.99, 25.93], [-2.01, 1.95, 25.93], [-10.03, 0.01, 27.3], [-2.48, 3.96, 27.3], [-0.26, 3.97, 28.22], [-4.0, 4.0, 7.29], [-4.0, 1.71, 7.34], [-4.0, 6.28, 7.34], [-6.0, 2.0, 8.83], [-5.99, 5.99, 8.84], [-1.99, -0.0, 10.27], [-6.0, -0.0, 10.27], [-4.0, 4.0, 11.68], [-4.0, 0.0, 11.68], [-4.0, 2.0, 13.11], [-4.0, 5.99, 13.11], [-5.99, 2.0, 14.52], [-5.99, 5.99, 14.52], [-2.0, 0.0, 15.94], [-5.99, 0.0, 15.94], [-4.0, 4.0, 17.36], [-4.0, 0.0, 17.36], [-4.0, 2.0, 18.78], [-4.0, 5.99, 18.78], [-5.99, 2.0, 20.19], [-5.99, 5.99, 20.19], [-2.0, 0.0, 21.61], [-5.99, 0.0, 21.61], [-3.98, 3.99, 23.04], [-3.99, 0.01, 23.0], [-3.98, 1.97, 24.44], [-3.95, 6.03, 24.42], [-5.99, 2.04, 25.86], [-5.94, 6.01, 25.82], [-1.47, -0.03, 27.37], [-6.13, 0.02, 27.27], [-3.85, -0.05, 27.92], [-9.59, 1.91, 43.02], [-7.98, 3.91, 43.14], [-5.18, 1.91, 42.66], [-7.46, 1.91, 41.58], [-9.8, 1.91, 40.57], [-7.03, 3.91, 40.03], [-5.35, 1.91, 39.87], [-4.98, 3.92, 38.22], [-9.26, 3.91, 38.1], [-6.51, 1.91, 37.46], [-8.82, 1.89, 36.51], [-5.13, 3.88, 35.56], [-8.37, 3.88, 34.92], [-6.66, 1.88, 34.8], [-6.25, 3.88, 33.17], [-4.57, 1.88, 32.99], [-7.82, 1.86, 32.48], [-10.19, 1.86, 31.42], [-6.42, 3.83, 30.43], [-9.79, 3.87, 29.94], [-8.04, 1.93, 30.04], [-9.59, -2.08, 43.02], [-7.98, -0.09, 43.14], [-5.18, 5.91, 42.66], [-7.46, -2.08, 41.58], [-9.8, -2.08, 40.57], [-7.03, -0.09, 40.03], [-5.35, 5.91, 39.87], [-4.98, -0.08, 38.22], [-9.26, -0.08, 38.1], [-6.51, -2.08, 37.46], [-8.82, -2.1, 36.51], [-5.13, -0.12, 35.56], [-8.37, -0.12, 34.92], [-6.66, -2.12, 34.8], [-6.24, -0.11, 33.17], [-4.57, 5.89, 33.0], [-7.8, -2.1, 32.49], [-10.2, -2.11, 31.44], [-6.48, -0.14, 30.23], [-9.49, -0.14, 29.94], [-8.06, -2.22, 30.06], [-3.6, 3.91, 43.02], [-1.99, 5.91, 43.14], [-11.17, -0.08, 42.66], [-1.46, 3.91, 41.58], [-3.81, 3.91, 40.57], [-1.04, 5.91, 40.03], [-11.35, -0.08, 39.87], [-10.97, 1.92, 38.22], [-3.27, 5.91, 38.1], [-0.51, 3.91, 37.46], [-2.82, 3.89, 36.51], [-11.13, 1.88, 35.56], [-2.38, 5.87, 34.92], [-0.67, 3.87, 34.8], [-0.32, 5.9, 33.1], [-10.65, -0.12, 33.0], [-1.81, 3.89, 32.36], [-4.14, 3.9, 31.44], [-0.5, 5.94, 30.39], [-3.8, 5.82, 29.81], [-2.04, 3.9, 29.75], [-3.6, -0.09, 43.02], [-1.99, 1.91, 43.14], [-11.17, 3.91, 42.66], [-1.46, -0.09, 41.58], [-3.81, -0.08, 40.57], [-1.04, 1.91, 40.03], [-11.35, 3.91, 39.87], [-10.97, -2.08, 38.22], [-3.27, 1.91, 38.1], [-0.51, -0.09, 37.46], [-2.82, -0.1, 36.51], [-11.13, -2.11, 35.56], [-2.38, 1.88, 34.92], [-0.67, -0.12, 34.8], [-0.32, 1.87, 33.1], [-10.62, 3.88, 33.02], [-1.88, -0.11, 32.34], [-4.21, -0.11, 31.4], [-0.5, 1.85, 30.38], [-3.78, 1.97, 29.85], [-2.15, -0.1, 29.72]], "largest_force_eV_per_A": 0.01}, "notes_on_the_results": {"known_limit": "Against measurements of liquid metals on crystals with a gap, this method's works of separation did worse than predicting no change. They are those of ideal, clean faces, and can be many times the measured ones, above all on diamond, SiC and nitrides. ", "warnings": ["AlGaAs₂'s bare levels, and so the dipole, are those of its partly filled plane, and may be far from a real surface's. So may the line-up, where the crystals hardly bond.", "Alone, the slab of AlGaAs₂ has rearranged, moving an atom of Ga by 1.2 Å. Its bare levels are that slab's, and the work is measured against it."]}, "run_times": ["structure search with the learned potential PET-MAD and D3 (180 atoms): 385 s on 16 vCPUs (AMD EPYC).", "r²SCAN+rVV10 potentials and edges of a bulk crystal in our DFT code (4 atoms): 7 s on 16 vCPUs (Intel Xeon).", "HSE06 band edges of a bulk crystal in our DFT code (4 atoms): 9 s on 16 vCPUs (AMD EPYC).", "r²SCAN+rVV10 relaxation of a slab in our DFT code, 3 runs (84 to 180 atoms): 89 to 789 s each on 16 vCPUs (AMD EPYC, Intel Xeon).", "r²SCAN+rVV10 single point of a slab in our DFT code (180 atoms): 294 s on 60 vCPUs (AMD EPYC).", "r²SCAN+rVV10 single point of a slab in our DFT code, 2 runs (84 to 96 atoms): 112 to 185 s each on 16 vCPUs (AMD EPYC, Intel Xeon)."]}